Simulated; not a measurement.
{"reaction": "HfCl4 + Si(OSiH3)3 → HfCl3 + SiCl(OSiH3)3", "site": "Si(OSiH3)3 stands for an E′ centre, which is a threefold Si with an unpaired electron. The surface is silica.", "what": "Abstraction. It breaks Hf–Cl, and makes Si–Cl.", "about": "In area-selective deposition, unwanted growth often starts at a few sites or flaws of the surface that should stay bare. This is one first reaction at such a site, of a precursor, a fragment of one, an inhibitor, a co-reactant or a by-product. The second reactant is a small molecule that stands for one site of a surface, and its other groups only cap the bonds that would go on into the solid. It's free in the gas, so it lacks the solid's stiffness, crowding and neighbouring sites, and a cap that bends round and binds can set a value or a trend. Each molecule is taken as a monomer, though some dimerise, as many of Al's do. The entropies and rates are those of two free molecules, so they don't give a chance of sticking to a surface. The reaction was listed by rule, so the same pair may react faster in another way, and its molecules may never have been made. A complex may be held by a cap, and needn't be the lowest. Formulas show which atoms were joined at the start, and no multiple bonds.", "method": {"program": "PySCF 2.15.1, in Gaussian basis sets with density fitting. Elements beyond Kr have scalar-relativistic core potentials, and lighter ones no relativity.", "search": "The learned potential OrbMol-v2 searched each molecule's shapes, conformers and spins. It sought the path from random guesses with the bonds half made, and by drawing the free molecules together, and followed each saddle down on both sides. Isomers of one complex are taken to interconvert freely.", "structures": "The lowest few forms of each molecule and the lowest path's saddles were relaxed in ωB97X-D3(BJ), in def2-TZVP with def2-SVP on C and H. So were that path's intermediates, and the reactants' complex and the deepest one where the potential binds them by over 34 kJ/mol, in one whole spin. That functional also gave the harmonic vibrations (by finite differences), the dipoles, the Mayer bond orders and the Hirshfeld charges, whose free atoms are spherical, spin-restricted Hartree–Fock ones.", "energies": "Single points on those structures in def2-TZVPD, with no counterpoise correction. ωB97M-V is the main method, and each molecule has the spin that is lowest in it. Open shells are unrestricted, and so is a singlet saddle, pair's complex or molecule with a partly filled d shell, where ωB97X-D3(BJ) finds that lower. Those states were tested for stability only in that functional, from which the others start. The d⁰ molecules of Cr, Ru and Os were tested too, unless a doubt says otherwise, but are taken as open shells only where all four functionals prefer that by 8 kJ/mol or more, since exact exchange favours it. Other singlet molecules are restricted and untested. r²SCAN has no exact exchange, and usually puts barriers too low. Spin–orbit coupling is left out, but for the levels of free O, OH and halogen atoms, which are from separate first-order PBE0 runs in our DFT code.", "CCSD(T)": "On restricted Hartree–Fock orbitals with a frozen core, in def2-TZVPP, plus MP2's change on going to def2-QZVPP. It isn't extrapolated to a complete basis. Transition metals' outer s and p shells, and the d shells of Ga to Br and In to I, are correlated in these valence bases with no counterpoise correction, which overbinds their saddles and complexes (by up to 26 kJ/mol, or 39%, in a few tests in MP2).", "thermal_terms": "Ideal gases at 1 bar, of rigid rotors with unscaled harmonic vibrations, each in one conformer. The entropy of modes under about 100 cm⁻¹ is damped by Grimme's formula. All the methods share these terms.", "rates": "Transition-state theory from the free reactants over each saddle, with Eckart's tunnelling. That is in series with their meeting, as hard spheres 5 Å across, and with the products' parting, by detailed balance with such a meeting (or for a single product, with its falling apart at kT/h). They're forward rates, in the limit of high pressure, with any complex in a steady state. An error of 10 kJ/mol changes one eightfold at 300 °C. The shared entropies' error can be tenfold too, and isn't in the spread."}, "known_errors": ["Against measurements on small molecules, ωB97M-V missed three of our five marks. Its reaction enthalpies are off by 7 kJ/mol on average (8%) in 27 cases with no transition metal, which passed, and by 20 (24%) in 14 with one, which missed. Its 16 rates of abstraction are off threefold on average, which passed. Its 12 other rates are off twentyfold, and their changes between like cases by 106%, which missed. The worst are its only two of transition metals: Ti(NMe2)4 with NH3 is ten million times too slow, for no known reason, and Fe(CO)4 with H2, which changes spin, 20,000 times too fast. Its 20 activation energies are off by 7 kJ/mol (42%), which missed. In that order CCSD(T), which lacks that Ti case, is off by 6%, 16%, elevenfold, eightfold and 21%. Four more cases have no calculated rate. Nearly all the rates are of silanes and germanes, and none is of Mo, W, Ru, Rh or Ir, nor of an exchange between centres, a silylation, an addition to an oxo or a transfer of O.", "In 47 random cases with a rate, most of them small, a separate search from other random starts gave one over ten times higher in 1 (2%), by 300,000 times, and over ten times lower in 2.", "DFT refines only the potential's lowest saddle for a stage, unless that fails. ", "No site's model was checked against a measurement on a surface. So a small difference between two sites may be chance."], "molecules": {"HfCl4": {"spin": "singlet", "reacting_bonds": ["Hf–Cl 2.31 Å, order 1.17"], "charges_e": ["Hf +0.66"], "dipole_D": 0.0, "symmetry_number": 12}, "Si(OSiH3)3": {"spin": "doublet", "dipole_D": 0.33, "symmetry_number": 3}, "HfCl3": {"spin": "doublet", "charges_e": ["Hf +0.57"], "dipole_D": 0.0, "symmetry_number": 6}, "SiCl(OSiH3)3": {"spin": "singlet", "reacting_bonds": ["Si–Cl 2.06 Å, order 1.12"], "charges_e": ["Si +0.57"], "dipole_D": 0.12, "symmetry_number": 3}}, "reaction_enthalpy_at_298_K_kJ_mol": {"ωB97M-V": -11.4, "PW6B95-D3(BJ)": 3.5, "PBE0-D3(BJ)": 3.9, "r²SCAN-D4": 11.0, "CCSD(T)": 1.5, "range": "22.4 kJ/mol, of values near zero", "signs": "differ"}, "of_which_zero_point_kJ_mol": 3.5, "reaction_entropy_at_298_K_J_mol_K": -2.9, "ωB97M-V_reaction_free_energy_at_1_bar_kJ_mol": {"100 °C": -10.4, "200 °C": -10.1, "300 °C": -9.7, "400 °C": -9.3}, "paths": [{"whole_spin": "doublet", "tries": 336, "path": "The lowest found. A lower one may exist.", "stages": [{"saddle_between": "the reactants' complex and the products' complex, by descents in DFT", "imaginary_mode_cm-1": "73i", "enthalpy_over_the_free_reactants_at_298_K_kJ_mol": {"ωB97M-V": -26.5, "PW6B95-D3(BJ)": -35.2, "PBE0-D3(BJ)": -30.1, "r²SCAN-D4": -20.3, "range": "14.9 kJ/mol, 53% of their mean size", "signs": "agree"}, "of_which_zero_point_kJ_mol": 6.8, "entropy_at_298_K_J_mol_K": -214.5, "parting": ["Hf–Cl 2.54 Å, order 0.60"], "forming": ["Si–Cl 2.41 Å, order 0.54"], "other_bonds_between_the_two": ["Hf–O 2.35 Å, order 0.26", "Hf–Si 2.73 Å, order 0.49"], "charge_on_the_first_reactants_atoms_e": -0.12, "spin_on_them": 0.55, "structure_Å": "Hf 0.00 0.00 0.00; Cl -0.27 2.04 1.13; Cl -1.96 -1.10 0.66; Cl 1.29 -2.19 0.00; Cl -0.10 0.45 -2.31; Si 3.07 1.48 -1.44; H 2.37 2.77 -1.66; H 3.09 0.65 -2.66; H 4.45 1.69 -0.93; O 2.24 0.67 -0.22; Si 2.50 -0.39 1.03; O 2.57 0.20 2.53; Si 1.50 0.49 3.77; H 2.08 -0.12 4.98; H 1.34 1.95 3.95; H 0.20 -0.16 3.45; O 3.93 -1.10 0.81; Si 4.67 -2.07 -0.30; H 4.29 -3.48 -0.08; H 4.27 -1.65 -1.67; H 6.13 -1.89 -0.13"}], "lowest_complexes_found": [{"what": "the reactants' complex", "enthalpy_over_the_free_reactants_at_298_K_kJ_mol": {"ωB97M-V": -56.4, "PW6B95-D3(BJ)": -62.5, "PBE0-D3(BJ)": -53.8, "r²SCAN-D4": -46.7, "range": "15.8 kJ/mol, 29% of their mean size", "signs": "agree"}, "entropy_at_298_K_J_mol_K": -197.9, "parting": ["Hf–Cl 2.37 Å, order 0.99"], "forming": ["Si–Cl 3.22 Å, order 0.08"], "other_bonds_between_the_two": ["Hf–Si 3.08 Å, order 0.19", "Hf–O 2.29 Å, order 0.31"], "charge_on_the_first_reactants_atoms_e": -0.09, "spin_on_them": 0.19}, {"what": "the products' complex", "enthalpy_over_the_free_reactants_at_298_K_kJ_mol": {"ωB97M-V": -68.0, "PW6B95-D3(BJ)": -57.0, "PBE0-D3(BJ)": -50.3, "r²SCAN-D4": -36.5, "range": "31.5 kJ/mol, 59% of their mean size", "signs": "agree"}, "entropy_at_298_K_J_mol_K": -182.9, "parting": ["Hf–Cl 3.63 Å, order 0.05"], "forming": ["Si–Cl 2.03 Å, order 1.21"], "other_bonds_between_the_two": ["Hf–O 2.27 Å, order 0.31"], "charge_on_the_first_reactants_atoms_e": -0.25, "spin_on_them": 0.9}]}], "rates": {"°C": [100, 200, 300, 400], "log10_rate_constant_cm3_per_molecule_and_s": {"ωB97M-V": [-13.8, -14.3, -14.6, -14.7], "PW6B95-D3(BJ)": [-12.6, -13.3, -13.8, -14.0], "PBE0-D3(BJ)": [-13.3, -13.9, -14.2, -14.4], "r²SCAN-D4": [-14.7, -15.0, -15.1, -15.2], "range": [2.1, 1.7, 1.3, 1.2]}, "ωB97M-V_log10_chance_per_collision": [-4.1, -4.7, -5.0, -5.2], "ωB97M-V_limited_at_300_°C_by": "a saddle", "ωB97M-V_tunnelling_factor_at_the_highest_saddle": [1.0, 1.0, 1.0, 1.0]}, "doubts": ["An open 5d shell has strong spin–orbit coupling, which is left out, and can move these energies by tens of kJ/mol.", "Some of these results are doubtful; see the notes after them."], "notes_on_the_results": {"doubts": ["The highest saddle is also held by another of the model's groups (Hf–O 2.35 Å, order 0.26). Unless that is a neighbouring group of the site itself, a surface may not offer it, so the saddle may lie too low.", "Its highest saddle lies below the free reactants in electronic energy, where transition-state theory overstates the rate. No barrier was sought on the way into the complex before it."]}, "run_times": ["search over shapes, conformers and spins, with the learned potential OrbMol-v2, 4 runs (4 to 17 atoms): 12 to 60 s each on 4 vCPUs (AMD EPYC, Intel Xeon).", "ωB97X-D3(BJ) relaxations and vibrations, and single points in four functionals, in PySCF, 2 runs (5 to 16 atoms): 181 to 1,794 s each on 8 vCPUs (AMD EPYC).", "ωB97X-D3(BJ) relaxations and vibrations, and single points in four functionals, in PySCF, 2 runs (4 to 17 atoms): 172 to 846 s each on 16 vCPUs (AMD EPYC).", "search for a reaction's path, with the learned potential OrbMol-v2, 2 runs (21 atoms): 775 to 1,245 s each on 16 vCPUs (AMD EPYC).", "ωB97X-D3(BJ) saddle search and vibrations, and single points in four functionals, in PySCF (21 atoms): 10,197 s on 32 vCPUs (AMD EPYC).", "ωB97X-D3(BJ) relaxation of a complex, its vibrations, and single points in four functionals, in PySCF, 2 runs (21 atoms): 5,394 to 6,688 s each on 32 vCPUs (AMD EPYC, Intel Xeon).", "CCSD(T) in a triple-zeta basis, and MP2 in that and a quadruple-zeta one, in PySCF, 2 runs (4 to 5 atoms): 256 to 374 s each on 8 vCPUs (AMD EPYC).", "CCSD(T) in a triple-zeta basis, and MP2 in that and a quadruple-zeta one, in PySCF, 2 runs (16 to 17 atoms): 2,468 to 6,995 s each on 32 vCPUs (AMD EPYC)."]}